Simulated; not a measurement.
{"formula": "Ni7Al12", "space_group": "P-1", "property": "Bader charges", "method": {"name": "r²SCAN, with Bader's analysis of the density", "program": "our DFT code", "known_error": "In our tests on over 100 crystals, our DFT code's and VASP's mean charges of an element differed by 0.01 e in the median, and by about 0.3 e at most, in perchlorates, where our DFT code's match a calculation with all the electrons."}, "notes": ["Sites are numbered by element in the order of the structure's list, and are given only where an element's atoms differ by 0.05 e or more.", "A Bader charge is not an oxidation state: in a salt it's usually smaller, and in an alloy it also counts how the atoms share the space.", "Our own script averages the atoms' charges, and gives any maximum of the density on a bond between two like atoms of a non-metal or metalloid to those atoms.", "Electrons between the atoms, as in an electride, count as an atom's unless the density has a maximum there."], "structure": {"cell": {"a": 4.733, "b": 6.304, "c": 8.616, "alpha": 88.57, "beta": 75.93, "gamma": 83.51}, "sites": [["Ni", "1a", 0, 0, 0], ["Ni", "2i", 0.1076, 0.3603, 0.1136], ["Ni", "2i", 0.2208, 0.5222, 0.5937], ["Ni", "2i", 0.4324, 0.8521, 0.4125], ["Al", "2i", 0.1085, 0.1869, 0.4982], ["Al", "2i", 0.1935, 0.2887, 0.8243], ["Al", "2i", 0.2578, 0.8633, 0.705], ["Al", "2i", 0.3077, 0.5277, 0.3065], ["Al", "2i", 0.3191, 1.0026, 0.1755], ["Al", "2i", 0.345, 0.6712, 0.975]], "relaxed_in": "r²SCAN", "starting_structure": "a guess, made by putting other elements into another crystal's structure, and relaxing or resizing it with learned potentials"}, "values": {"mean_charges_e": {"Ni": -2.63, "Al": 1.53}, "charges_of_unlike_sites_e": {"Ni1": -2.98, "Ni2": -2.59, "Ni3": -1.99, "Ni4": -3.13, "Al1": 1.65, "Al2": 1.7, "Al3": 1.44, "Al4": 1.6, "Al5": 1.42, "Al6": 1.4}, "mean_basin_volumes_Å3": {"Ni": 21.7, "Al": 8.0}}, "ground_state": {"method": "r²SCAN", "program": "our DFT code", "energy_above_hull_meV_per_atom": 54, "magnetic_order": "none"}, "run_times": {"this_property": ["Our DFT code, r²SCAN single point with Bader charges (19 atoms, 384 k-points): 62 s on 16 vCPUs (AMD EPYC)."]}}